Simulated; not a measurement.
{"material": "P6₃/mmc GaSe(0001) on Fm-3m BaTe(100)", "family": "junctions of semiconductors and insulators", "design": {"substrate": "BaTe", "film": "GaSe P6_3/mmc", "fit": 1}, "method": "One abrupt interface between two stoichiometric slabs in vacuum, at 0 K, with the film strained to the substrate. Indices are on the axes of each space group's standard setting. Each crystal was relaxed beforehand in r²SCAN+rVV10 in VASP. The learned potential PET-MAD ranked its faces and endings, and with D3 chose the arrangement, and but for magnetic metals and some other magnets set the film's thinning and inner displacements and each slab's far face, which DFT holds as they are. r²SCAN+rVV10 in our DFT code (PAW, 480 eV, dipole correction) relaxed up to 6 Å on each side of the interface, and the same atoms of each slab alone, for up to three pairs of endings. The values are those of the pair with the highest work of separation less the cost of its two cuts, which is the potential's less what the bare slabs gain in DFT. Band edges are those of the unstrained bulk crystals in HSE06, plus any spin–orbit shift from r²SCAN in VASP, lined up by the atoms' potentials in each slab's middle, and followed to the interface along any field there.", "check_against_measurements": {"summary": "The valence offsets were compared with published measurements on 103 pairs, whatever face was measured, and the conduction offsets on 40, many of them derived from measured gaps. They were 0.91 and 0.93 eV off (root mean square). Half of the valence offsets were within 0.38 eV, but 19 missed by over 1 eV, and the worst by 3.9 eV. Sorted afterwards, those with a face that is said to be made neutral by a partly filled plane, or with a warning of a field, did no better than predicting no change, and those with a gap of over 6 eV were about 1.2 eV off. The work and the dipole are unchecked. About a fifth of the library was added after this comparison: most of its magnets, ordered alloys and semimetals, every crystal of over 24 atoms, and those with Pr, Nd or a noble gas.", "properties": {"valence offset": {"bar": "missed, with a mean error in a change of 0.92 eV, against a bar of 0.35 and 1.76 for predicting no change", "least_change_taken_as_resolved": "0.95 eV"}, "conduction offset": {"bar": "missed, with a mean error in a change of 0.70 eV, against a bar of 0.35 and 1.42 for predicting no change", "least_change_taken_as_resolved": "0.95 eV"}}}, "known_limit": "Our DFT code often warns that a k-mesh, which is shifted off Γ, lacks the crystal's symmetry. For 107 bulk crystals with that warning, the HSE06 gaps were within 0.1 eV of VASP's. Its effect on the slabs is untested.", "warnings": ["Nothing tests how far the two crystals would react in time, or whether this interface could be grown. Other faces, endings or oxygen contents can give very different values."], "substrate": {"formula": "BaTe", "space_group": "Fm-3m", "lattice_lengths_A": [7.02, 7.02, 7.02], "face": "(100)", "cells_in_the_ending": 1, "outer_planes_before_relaxing": "BaTe, BaTe at 3.5 Å", "on_the_relaxed_bare_face": "each element's outermost atom lies at a depth of 0.0 Å for Te and 0.1 Å for Ba", "hse06_gap_eV": 2.04, "r2scan_rvv10_gap_without_spin_orbit_coupling_eV": 1.92, "spin_orbit_coupling_included": true, "bare_ionisation_energy_eV": 4.57, "bare_electron_affinity_eV": 2.53}, "film": {"formula": "GaSe", "space_group": "P6_3/mmc", "lattice_lengths_A": [3.757, 3.757, 16.024], "face": "(0001)", "cells_in_the_ending": 1, "outer_planes_before_relaxing": "Se, Ga at 1.2 Å", "on_the_relaxed_bare_face": "each element's outermost atom lies at a depth of 0.0 Å for Se and 1.2 Å for Ga", "note": "The lattice lengths are the unstrained crystal's, and the bare levels the strained film's.", "hse06_gap_eV": 1.79, "r2scan_rvv10_gap_without_spin_orbit_coupling_eV": 1.41, "spin_orbit_coupling_included": true, "bare_ionisation_energy_eV": 5.45, "bare_electron_affinity_eV": 3.65}, "fit": "12 cells of GaSe(0001) on 6 of BaTe(100), with [11-20] along [01-3], in 147.9 Å² and 216 atoms; the film is strained by +3.9% and −3.0% in the plane and −0.1% along its normal", "values": {"valence_offset_eV": -0.74, "conduction_offset_eV": -0.99, "work_of_separation_J_per_m2": 0.25, "shortest_distance_across_A": 3.65, "interface_dipole_eV": 0.13, "alignment": "staggered (type II), with the lower conduction edge in GaSe and the higher valence edge in BaTe"}, "standard_errors": {}, "definitions": {"valence_offset_eV": "The film's valence edge less the substrate's.", "conduction_offset_eV": "The film's conduction edge less the substrate's.", "work_of_separation_J_per_m2": "The energy to part the interface into two relaxed slabs, with the film still strained.", "shortest_distance_across_A": "The shortest distance between an atom of the substrate and one of the film.", "interface_dipole_eV": "How far joining raises the film's levels against the substrate's, from where a common vacuum level puts them."}, "search": ["the learned potential PET-MAD, with D3's dispersion, relaxed 32 placings, and has a work of separation of 0.30 J/m² for this one", "BaTe ends, before relaxing and in one cell of its face, in BaTe, BaTe at 3.5 Å", "GaSe ends, before relaxing and in one cell of its face, in Se, Ga at 1.2 Å"], "other_endings": [], "bonding": "shortest distance across 3.65 Å (Se–Te, the film's atom first); contacts within 1.17 times their covalent radii and 0.7 Å of both atoms' shortest: Se–Ba 2.7 per nm² at 3.70–3.79 Å", "structure": {"cell_A": [[4.964, 9.928, 0.0], [-9.928, 9.928, 0.0], [0.0, 0.0, 56.0]], "symbols": "Ba Te Ba Te Ba Te Ba Te Ba Te Ba Te Ba Te Ba Te Ba Te Ba Te Ba Te Ba Te Ba Te Ba Te Ba Te Ba Te Ba Te Ba Te Ba Te Ba Te Ba Te Ba Te Ba Te Ba Te Ba Te Ba Te Ba Te Ba Te Ba Te Ba Te Ba Te Ba Te Ba Te Ba Te Ba Te Ba Te Se Ga Ga Se Se Ga Ga Se Se Ga Ga Se Se Ga Ga Se Se Ga Ga Se Se Ga Ga Se Se Ga Ga Se Se Ga Ga Se Se Ga Ga Se Se Ga Ga Se Se Ga Ga Se Se Ga Ga Se Se Ga Ga Se Se Ga Ga Se Se Ga Ga Se Se Ga Ga Se Se Ga Ga Se Se Ga Ga Se Se Ga Ga Se Se Ga Ga Se Se Ga Ga Se Se Ga Ga Se Se Ga Ga Se Se Ga Ga Se Se Ga Ga Se Se Ga Ga Se Se Ga Ga Se Se Ga Ga Se Se Ga Ga Se Se Ga Ga Se Se Ga Ga Se Se Ga Ga Se Se Ga Ga Se Se Ga Ga Se Se Ga Ga Se Se Ga Ga Se", "substrate_atoms": 72, "positions_from_the_learned_potential_A": [[-2.48, 7.45, 7.17], [-4.96, 4.97, 7.1], [-4.96, 4.97, 10.58], [-2.48, 7.45, 10.6], [-2.48, 7.45, 14.1], [-4.96, 4.96, 14.1], [-4.96, 4.96, 17.61], [-2.48, 7.45, 17.61], [-2.48, 7.44, 21.13], [-4.97, 4.97, 21.12], [0.0, 14.89, 24.68], [-2.48, 7.44, 24.56], [-2.48, 12.41, 7.17], [-4.96, 9.93, 7.1], [-4.96, 9.93, 10.58], [-2.48, 12.42, 10.6], [-2.48, 12.41, 14.1], [-4.96, 9.93, 14.1], [-4.96, 9.93, 17.61], [-2.48, 12.41, 17.61], [-2.47, 12.41, 21.13], [-4.96, 9.93, 21.09], [-4.96, 9.92, 24.59], [-2.46, 12.4, 24.56], [-7.44, 7.45, 7.17], [-4.96, 14.9, 7.1], [-4.96, 14.9, 10.58], [-7.44, 7.45, 10.6], [-7.45, 7.45, 14.1], [-4.96, 14.89, 14.1], [-4.96, 14.89, 17.61], [-2.48, 17.37, 17.61], [-2.48, 17.37, 21.13], [-4.96, 14.89, 21.1], [-4.97, 14.89, 24.62], [-7.46, 7.46, 24.58], [-7.44, 12.41, 7.17], [-9.92, 9.93, 7.1], [-9.92, 9.93, 10.58], [-7.44, 12.42, 10.6], [-7.45, 12.41, 14.1], [0.0, 0.0, 14.1], [0.0, 0.0, 17.61], [-7.45, 12.41, 17.61], [-7.45, 12.41, 21.11], [4.96, 9.93, 21.1], [-4.96, 19.85, 24.6], [-7.44, 12.4, 24.52], [2.49, 7.45, 7.17], [0.0, 4.97, 7.1], [0.01, 4.97, 10.58], [2.49, 7.45, 10.6], [2.48, 7.45, 14.1], [0.0, 4.96, 14.1], [0.0, 4.96, 17.61], [2.48, 7.45, 17.61], [2.48, 7.44, 21.13], [-0.01, 4.96, 21.1], [0.0, 4.95, 24.6], [2.49, 7.43, 24.57], [-2.48, 2.49, 7.17], [0.0, 9.93, 7.1], [0.01, 9.93, 10.58], [-2.48, 2.49, 10.6], [-2.48, 2.48, 14.1], [0.0, 9.93, 14.1], [0.0, 9.93, 17.61], [2.48, 12.41, 17.61], [2.47, 12.41, 21.13], [-0.0, 9.92, 21.12], [0.0, 9.92, 24.67], [2.46, 12.41, 24.55], [0.38, 5.92, 48.9], [0.56, 3.73, 47.75], [0.56, 3.74, 45.31], [0.38, 5.92, 44.16], [0.58, 3.75, 40.9], [0.41, 5.93, 39.74], [0.41, 5.93, 37.31], [0.58, 3.74, 36.15], [0.39, 5.92, 32.89], [0.57, 3.74, 31.77], [0.57, 3.73, 29.35], [0.39, 5.9, 28.13], [-1.68, 9.23, 48.9], [-1.51, 7.04, 47.75], [-1.51, 7.05, 45.31], [-1.68, 9.23, 44.16], [-1.48, 7.06, 40.9], [-1.66, 9.24, 39.74], [-1.66, 9.24, 37.31], [-1.49, 7.05, 36.15], [-1.68, 9.23, 32.89], [-1.51, 7.04, 31.73], [-1.51, 7.05, 29.27], [-1.67, 9.26, 28.12], [-3.75, 12.54, 48.9], [-3.58, 10.35, 47.75], [-3.58, 10.35, 45.31], [-3.75, 12.54, 44.16], [-3.55, 10.37, 40.9], [-3.73, 12.55, 39.74], [-3.73, 12.55, 37.31], [-3.55, 10.36, 36.15], [-3.75, 12.54, 32.89], [-3.57, 10.35, 31.75], [-3.57, 10.37, 29.3], [-3.78, 12.55, 28.15], [-5.82, 15.85, 48.9], [-5.64, 13.66, 47.75], [-5.64, 13.66, 45.31], [-5.82, 15.85, 44.16], [-5.62, 13.68, 40.9], [-5.8, 15.86, 39.74], [-5.8, 15.86, 37.31], [-5.62, 13.67, 36.15], [-5.82, 15.85, 32.89], [-5.64, 13.67, 31.77], [-5.64, 13.65, 29.35], [-5.8, 15.82, 28.12], [-1.27, 2.61, 48.9], [3.87, 10.35, 47.75], [3.87, 10.35, 45.31], [-1.27, 2.61, 44.16], [3.89, 10.37, 40.9], [-1.25, 2.62, 39.74], [-1.25, 2.62, 37.31], [3.89, 10.36, 36.15], [-1.27, 2.61, 32.89], [3.87, 10.35, 31.75], [3.87, 10.37, 29.31], [-1.23, 2.63, 28.15], [-3.34, 5.92, 48.9], [-3.16, 3.73, 47.75], [-3.16, 3.74, 45.31], [-3.34, 5.92, 44.16], [-3.14, 3.75, 40.9], [-3.32, 5.93, 39.74], [-3.32, 5.93, 37.31], [-3.14, 3.74, 36.15], [-3.34, 5.92, 32.89], [-3.16, 3.73, 31.74], [-3.15, 3.71, 29.3], [-3.34, 5.89, 28.12], [-5.41, 9.23, 48.9], [-5.23, 7.04, 47.75], [-5.23, 7.05, 45.31], [-5.41, 9.23, 44.16], [-5.21, 7.06, 40.9], [-5.38, 9.24, 39.74], [-5.38, 9.24, 37.31], [-5.21, 7.05, 36.15], [-5.4, 9.23, 32.89], [-5.23, 7.05, 31.74], [-5.23, 7.01, 29.29], [-5.41, 9.23, 28.14], [-7.48, 12.54, 48.9], [-7.3, 10.35, 47.75], [-7.3, 10.35, 45.31], [-7.48, 12.54, 44.16], [-7.28, 10.37, 40.9], [-7.45, 12.55, 39.74], [-7.45, 12.55, 37.31], [-7.28, 10.36, 36.15], [-7.47, 12.54, 32.89], [-7.3, 10.35, 31.75], [-7.3, 10.37, 29.3], [-7.47, 12.56, 28.19], [2.04, 9.23, 48.9], [2.22, 7.04, 47.75], [2.22, 7.05, 45.31], [2.04, 9.23, 44.16], [2.24, 7.06, 40.9], [2.06, 9.24, 39.74], [2.06, 9.24, 37.31], [2.24, 7.05, 36.15], [2.04, 9.23, 32.89], [2.22, 7.04, 31.73], [2.23, 7.06, 29.26], [2.04, 9.26, 28.12], [-0.03, 12.54, 48.9], [0.15, 10.35, 47.75], [0.15, 10.35, 45.31], [-0.03, 12.54, 44.16], [0.17, 10.37, 40.9], [-0.01, 12.55, 39.74], [-0.01, 12.55, 37.31], [0.17, 10.36, 36.15], [-0.03, 12.54, 32.89], [0.15, 10.36, 31.76], [0.16, 10.36, 29.32], [-0.02, 12.54, 28.13], [-2.1, 15.85, 48.9], [-1.92, 13.66, 47.75], [-1.92, 13.66, 45.31], [-2.1, 15.85, 44.16], [-1.9, 13.68, 40.9], [-2.07, 15.86, 39.74], [-2.07, 15.86, 37.31], [-1.9, 13.67, 36.15], [-2.09, 15.85, 32.89], [-1.92, 13.66, 31.74], [-1.92, 13.64, 29.3], [-2.08, 15.81, 28.11], [-9.13, 9.23, 48.9], [-3.99, 16.97, 47.75], [-3.99, 16.97, 45.31], [-9.13, 9.23, 44.16], [-3.97, 16.99, 40.9], [-9.11, 9.24, 39.74], [-9.11, 9.24, 37.31], [-3.97, 16.98, 36.15], [-9.13, 9.23, 32.89], [-3.98, 16.97, 31.73], [-3.97, 16.95, 29.27], [-9.14, 9.24, 28.13]], "relaxed_positions_A": [[-2.48, 7.45, 7.17], [-4.96, 4.97, 7.1], [-4.96, 4.97, 10.58], [-2.48, 7.45, 10.6], [-2.48, 7.45, 14.1], [-4.96, 4.96, 14.1], [-4.96, 4.96, 17.61], [-2.48, 7.45, 17.61], [-2.48, 7.44, 21.12], [-4.97, 4.97, 21.14], [-0.0, 14.9, 24.61], [-2.48, 7.44, 24.61], [-2.48, 12.41, 7.17], [-4.96, 9.93, 7.1], [-4.96, 9.93, 10.58], [-2.48, 12.42, 10.6], [-2.48, 12.41, 14.1], [-4.96, 9.93, 14.1], [-4.96, 9.93, 17.61], [-2.48, 12.41, 17.61], [-2.47, 12.41, 21.12], [-4.96, 9.93, 21.11], [-4.96, 9.92, 24.55], [-2.46, 12.4, 24.6], [-7.44, 7.45, 7.17], [-4.96, 14.9, 7.1], [-4.96, 14.9, 10.58], [-7.44, 7.45, 10.6], [-7.45, 7.45, 14.1], [-4.96, 14.89, 14.1], [-4.96, 14.89, 17.61], [-2.48, 17.37, 17.61], [-2.48, 17.38, 21.12], [-4.96, 14.89, 21.12], [-4.96, 14.89, 24.57], [-7.46, 7.46, 24.62], [-7.44, 12.41, 7.17], [-9.92, 9.93, 7.1], [-9.92, 9.93, 10.58], [-7.44, 12.42, 10.6], [-7.45, 12.41, 14.1], [0.0, 0.0, 14.1], [0.0, 0.0, 17.61], [-7.45, 12.41, 17.61], [-7.45, 12.41, 21.09], [4.96, 9.93, 21.12], [-4.97, 19.85, 24.56], [-7.45, 12.4, 24.55], [2.49, 7.45, 7.17], [0.0, 4.97, 7.1], [0.01, 4.97, 10.58], [2.49, 7.45, 10.6], [2.48, 7.45, 14.1], [0.0, 4.96, 14.1], [0.0, 4.96, 17.61], [2.48, 7.45, 17.61], [2.48, 7.44, 21.12], [-0.0, 4.96, 21.12], [-0.0, 4.96, 24.56], [2.49, 7.43, 24.62], [-2.48, 2.49, 7.17], [0.0, 9.93, 7.1], [0.01, 9.93, 10.58], [-2.48, 2.49, 10.6], [-2.48, 2.48, 14.1], [0.0, 9.93, 14.1], [0.0, 9.93, 17.61], [2.48, 12.41, 17.61], [2.47, 12.41, 21.11], [0.0, 9.92, 21.14], [-0.0, 9.92, 24.61], [2.45, 12.41, 24.6], [0.39, 5.92, 48.9], [0.56, 3.73, 47.75], [0.56, 3.73, 45.31], [0.38, 5.92, 44.16], [0.58, 3.75, 40.89], [0.41, 5.93, 39.74], [0.41, 5.93, 37.3], [0.58, 3.74, 36.15], [0.39, 5.92, 32.88], [0.57, 3.74, 31.76], [0.57, 3.73, 29.35], [0.39, 5.9, 28.15], [-1.68, 9.23, 48.9], [-1.51, 7.04, 47.75], [-1.51, 7.04, 45.31], [-1.68, 9.23, 44.16], [-1.48, 7.06, 40.89], [-1.66, 9.24, 39.74], [-1.66, 9.24, 37.3], [-1.48, 7.05, 36.15], [-1.68, 9.23, 32.88], [-1.51, 7.04, 31.72], [-1.51, 7.05, 29.27], [-1.67, 9.25, 28.13], [-3.75, 12.54, 48.9], [-3.57, 10.35, 47.75], [-3.58, 10.35, 45.31], [-3.75, 12.54, 44.16], [-3.55, 10.37, 40.89], [-3.73, 12.55, 39.74], [-3.73, 12.55, 37.3], [-3.55, 10.36, 36.15], [-3.75, 12.54, 32.88], [-3.57, 10.35, 31.74], [-3.57, 10.37, 29.3], [-3.77, 12.55, 28.16], [-5.82, 15.85, 48.9], [-5.64, 13.66, 47.75], [-5.64, 13.66, 45.31], [-5.82, 15.85, 44.16], [-5.62, 13.67, 40.89], [-5.8, 15.86, 39.74], [-5.8, 15.86, 37.3], [-5.62, 13.67, 36.15], [-5.82, 15.85, 32.88], [-5.64, 13.67, 31.76], [-5.63, 13.66, 29.35], [-5.8, 15.82, 28.14], [-1.27, 2.61, 48.9], [3.87, 10.35, 47.75], [3.87, 10.35, 45.31], [-1.27, 2.61, 44.16], [3.89, 10.37, 40.89], [-1.25, 2.62, 39.74], [-1.25, 2.62, 37.3], [3.89, 10.36, 36.15], [-1.27, 2.61, 32.88], [3.87, 10.35, 31.74], [3.87, 10.37, 29.31], [-1.24, 2.62, 28.16], [-3.34, 5.92, 48.9], [-3.16, 3.73, 47.75], [-3.16, 3.73, 45.31], [-3.34, 5.92, 44.16], [-3.14, 3.75, 40.89], [-3.32, 5.93, 39.74], [-3.32, 5.93, 37.3], [-3.14, 3.74, 36.15], [-3.34, 5.92, 32.88], [-3.16, 3.73, 31.73], [-3.16, 3.72, 29.3], [-3.34, 5.9, 28.13], [-5.41, 9.23, 48.9], [-5.23, 7.04, 47.75], [-5.23, 7.04, 45.31], [-5.41, 9.23, 44.16], [-5.21, 7.06, 40.89], [-5.38, 9.24, 39.74], [-5.38, 9.24, 37.3], [-5.21, 7.05, 36.15], [-5.4, 9.23, 32.88], [-5.23, 7.04, 31.73], [-5.22, 7.02, 29.29], [-5.4, 9.23, 28.16], [-7.47, 12.54, 48.9], [-7.3, 10.35, 47.75], [-7.3, 10.35, 45.31], [-7.48, 12.54, 44.16], [-7.28, 10.37, 40.89], [-7.45, 12.55, 39.74], [-7.45, 12.55, 37.3], [-7.28, 10.36, 36.15], [-7.47, 12.54, 32.88], [-7.29, 10.35, 31.74], [-7.3, 10.37, 29.3], [-7.47, 12.56, 28.2], [2.04, 9.23, 48.9], [2.22, 7.04, 47.75], [2.22, 7.04, 45.31], [2.04, 9.23, 44.16], [2.24, 7.06, 40.89], [2.06, 9.24, 39.74], [2.06, 9.24, 37.3], [2.24, 7.05, 36.15], [2.04, 9.23, 32.88], [2.22, 7.04, 31.71], [2.23, 7.06, 29.26], [2.04, 9.26, 28.13], [-0.03, 12.54, 48.9], [0.15, 10.35, 47.75], [0.15, 10.35, 45.31], [-0.03, 12.54, 44.16], [0.17, 10.37, 40.89], [-0.01, 12.55, 39.74], [-0.01, 12.55, 37.3], [0.17, 10.36, 36.15], [-0.03, 12.54, 32.88], [0.15, 10.36, 31.74], [0.15, 10.37, 29.32], [-0.03, 12.54, 28.14], [-2.1, 15.85, 48.9], [-1.92, 13.66, 47.75], [-1.92, 13.66, 45.31], [-2.1, 15.85, 44.16], [-1.9, 13.67, 40.89], [-2.07, 15.86, 39.74], [-2.07, 15.86, 37.3], [-1.9, 13.67, 36.15], [-2.09, 15.85, 32.88], [-1.92, 13.66, 31.73], [-1.92, 13.65, 29.31], [-2.08, 15.82, 28.13], [-9.13, 9.23, 48.9], [-3.99, 16.97, 47.75], [-3.99, 16.97, 45.31], [-9.13, 9.23, 44.16], [-3.97, 16.98, 40.89], [-9.11, 9.24, 39.74], [-9.11, 9.24, 37.3], [-3.97, 16.98, 36.15], [-9.13, 9.23, 32.88], [-3.98, 16.97, 31.72], [-3.97, 16.96, 29.28], [-9.14, 9.24, 28.15]], "largest_force_eV_per_A": 0.045}, "run_times": ["structure search with the learned potential PET-MAD and D3 (216 atoms): 257 s on 16 vCPUs (AMD EPYC).", "r²SCAN+rVV10 potentials and edges of a bulk crystal in our DFT code, 2 runs (2 to 8 atoms): 7 to 9 s each on 16 vCPUs (AMD EPYC, Intel Xeon).", "HSE06 band edges of a bulk crystal in our DFT code, 2 runs (2 to 8 atoms): 7 to 9 s each on 16 vCPUs (AMD EPYC).", "r²SCAN+rVV10 relaxation of a slab in our DFT code, 3 runs (72 to 216 atoms): 30 to 931 s each on 16 vCPUs (AMD EPYC, Intel Xeon).", "r²SCAN+rVV10 single point of a slab in our DFT code, 3 runs (72 to 216 atoms): 29 to 433 s each on 16 vCPUs (AMD EPYC, Intel Xeon)."]}